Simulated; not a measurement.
{"material": "P4/nmm PbBrF(001) on P6₃/mmc BN(0001)", "family": "junctions of semiconductors and insulators", "design": {"substrate": "BN", "film": "PbBrF", "fit": 1}, "method": "One abrupt interface between two stoichiometric slabs in vacuum, at 0 K, with the film strained to the substrate. Indices are on the axes of each space group's standard setting. Each crystal was relaxed beforehand in r²SCAN+rVV10 in VASP. The learned potential PET-MAD ranked its faces and endings, and with D3 chose the arrangement, and but for magnetic metals and some other magnets set the film's thinning and inner displacements and each slab's far face, which DFT holds as they are. r²SCAN+rVV10 in our DFT code (PAW, 480 eV, dipole correction) relaxed up to 6 Å on each side of the interface, and the same atoms of each slab alone, for up to three pairs of endings. The values are those of the pair with the highest work of separation less the cost of its two cuts, which is the potential's less what the bare slabs gain in DFT. Band edges are those of the unstrained bulk crystals in HSE06, plus any spin–orbit shift, lined up by the atoms' potentials in each slab's middle, and followed to the interface along any field there. The spin–orbit shifts of PbBrF are HSE06's own, on that build. They're how far the whole zone's edges move, against the mean potential, when the coupling is turned on.", "check_against_measurements": {"summary": "The valence offsets were compared with published measurements on 103 pairs, whatever face was measured, and the conduction offsets on 40, many of them derived from measured gaps. They were 0.91 and 0.93 eV off (root mean square). Half of the valence offsets were within 0.38 eV, but 19 missed by over 1 eV, and the worst by 3.9 eV. Sorted afterwards, those with a face that is said to be made neutral by a partly filled plane, or with a warning of a field, did no better than predicting no change, and those with a gap of over 6 eV were about 1.2 eV off. The work and the dipole are unchecked. About a fifth of the library was added after this comparison: most of its magnets, ordered alloys and semimetals, every crystal of over 24 atoms, and those with Pr, Nd or a noble gas.", "properties": {"valence offset": {"bar": "missed, with a mean error in a change of 0.92 eV, against a bar of 0.35 and 1.76 for predicting no change", "least_change_taken_as_resolved": "0.95 eV"}, "conduction offset": {"bar": "missed, with a mean error in a change of 0.70 eV, against a bar of 0.35 and 1.42 for predicting no change", "least_change_taken_as_resolved": "0.95 eV"}}}, "warnings": ["Nothing tests how far the two crystals would react in time, or whether this interface could be grown. Other faces, endings or oxygen contents can give very different values."], "caution": "Some of these results are doubtful; see the notes after them.", "substrate": {"formula": "BN", "space_group": "P6_3/mmc", "lattice_lengths_A": [2.502, 2.502, 6.471], "face": "(0001)", "cells_in_the_ending": 1, "outer_planes_before_relaxing": "BN, BN at 3.2 Å", "on_the_relaxed_bare_face": "each element's outermost atom lies at a depth of 0.0 Å for B and 0.0 Å for N", "hse06_gap_eV": 5.5, "r2scan_rvv10_gap_without_spin_orbit_coupling_eV": 4.72, "spin_orbit_coupling_included": false, "bare_ionisation_energy_eV": 6.57, "bare_electron_affinity_eV": 1.07}, "film": {"formula": "PbBrF", "space_group": "P4/nmm", "lattice_lengths_A": [4.174, 4.174, 7.55], "face": "(001)", "cells_in_the_ending": 1, "outer_planes_before_relaxing": "Br, Pb at 1.2 Å, F₂ at 2.6 Å", "on_the_relaxed_bare_face": "each element's outermost atom lies at a depth of 0.0 Å for Br, 1.2 Å for Pb and 2.6 Å for F", "note": "The lattice lengths are the unstrained crystal's, and the bare levels the strained film's.", "hse06_gap_eV": 3.18, "r2scan_rvv10_gap_without_spin_orbit_coupling_eV": 2.93, "spin_orbit_coupling_included": true, "bare_ionisation_energy_eV": 7.6, "bare_electron_affinity_eV": 4.42}, "fit": "3 cells of PbBrF(001) on 10 of BN(0001), with [100] along [1-100], in 54.2 Å² and 174 atoms; the film is strained by +3.8% and −0.1% in the plane and −2.7% along its normal", "values": {"valence_offset_eV": -0.83, "conduction_offset_eV": -3.15, "work_of_separation_J_per_m2": 0.25, "shortest_distance_across_A": 3.45, "interface_dipole_eV": 0.2, "alignment": "staggered (type II), with the lower conduction edge in PbBrF and the higher valence edge in BN"}, "standard_errors": {}, "definitions": {"valence_offset_eV": "The film's valence edge less the substrate's.", "conduction_offset_eV": "The film's conduction edge less the substrate's.", "work_of_separation_J_per_m2": "The energy to part the interface into two relaxed slabs, with the film still strained.", "shortest_distance_across_A": "The shortest distance between an atom of the substrate and one of the film.", "interface_dipole_eV": "How far joining raises the film's levels against the substrate's, from where a common vacuum level puts them."}, "search": ["the learned potential PET-MAD, with D3's dispersion, relaxed 32 placings, and has a work of separation of 0.26 J/m² for this one", "BN ends, before relaxing and in one cell of its face, in BN, BN at 3.2 Å", "PbBrF ends, before relaxing and in one cell of its face, in Br, Pb at 1.2 Å, F₂ at 2.6 Å"], "other_endings": [], "bonding": "shortest distance across 3.45 Å (Br–B, the film's atom first); contacts within 1.17 times their covalent radii and 0.7 Å of both atoms' shortest: none", "structure": {"cell_A": [[0.0, 4.334, 0.0], [-12.511, 0.0, 0.0], [0.0, 0.0, 53.76]], "symbols": "B N B N B N B N B N B N B N B N B N B N B N B N B N B N B N B N B N B N B N B N B N B N B N B N B N B N B N B N B N B N B N B N B N B N B N B N B N B N B N B N B N B N B N B N B N B N B N B N B N B N B N B N B N B N B N B N B N B N B N B N Br Pb F F Pb Br Br Pb F F Pb Br Br Pb F F Pb Br Br Pb F F Pb Br Br Pb F F Pb Br Br Pb F F Pb Br Br Pb F F Pb Br Br Pb F F Pb Br Br Pb F F Pb Br", "substrate_atoms": 120, "positions_from_the_learned_potential_A": [[-9.99, 1.44, 6.92], [-8.74, 0.72, 6.92], [-8.77, 0.71, 10.24], [-10.02, 1.44, 10.24], [-10.01, 1.44, 13.61], [-8.76, 0.72, 13.61], [-8.76, 0.72, 16.85], [-10.01, 1.44, 16.85], [-10.01, 1.46, 20.21], [-8.76, 0.74, 20.21], [-8.78, 0.76, 23.55], [-10.03, 1.48, 23.51], [-11.24, 3.61, 6.92], [-9.99, 2.89, 6.92], [-10.02, 2.88, 10.24], [-11.27, 3.6, 10.24], [-11.26, 3.61, 13.61], [-10.01, 2.89, 13.61], [-10.01, 2.89, 16.85], [-11.26, 3.61, 16.85], [-11.26, 3.62, 20.21], [-10.01, 2.9, 20.21], [-10.03, 2.92, 23.54], [-11.28, 3.65, 23.54], [-7.49, 1.44, 6.92], [-6.24, 0.72, 6.92], [-6.27, 0.71, 10.24], [-7.52, 1.44, 10.24], [-7.51, 1.44, 13.61], [-6.26, 0.72, 13.61], [-6.26, 0.72, 16.85], [-7.51, 1.44, 16.85], [-7.51, 1.46, 20.21], [-6.26, 0.74, 20.21], [-6.28, 0.76, 23.54], [-7.53, 1.48, 23.55], [-8.74, 3.61, 6.92], [-7.49, 2.89, 6.92], [-7.52, 2.88, 10.24], [-8.77, 3.6, 10.24], [-8.76, 3.61, 13.61], [-7.51, 2.89, 13.61], [-7.51, 2.89, 16.85], [-8.76, 3.61, 16.85], [-8.76, 3.63, 20.21], [-7.51, 2.9, 20.21], [-7.53, 2.92, 23.56], [-8.78, 3.65, 23.57], [-4.99, 1.44, 6.92], [-3.74, 0.72, 6.92], [-3.76, 0.71, 10.24], [-5.01, 1.44, 10.24], [-5.0, 1.44, 13.61], [-3.75, 0.72, 13.61], [-3.75, 0.72, 16.85], [-5.0, 1.44, 16.85], [-5.01, 1.46, 20.21], [-3.76, 0.74, 20.21], [-3.78, 0.76, 23.54], [-5.03, 1.48, 23.53], [-6.24, 3.61, 6.92], [-4.99, 2.89, 6.92], [-5.01, 2.88, 10.24], [-6.27, 3.6, 10.24], [-6.26, 3.61, 13.61], [-5.0, 2.89, 13.61], [-5.0, 2.89, 16.85], [-6.26, 3.61, 16.85], [-6.26, 3.62, 20.21], [-5.01, 2.9, 20.21], [-5.03, 2.92, 23.55], [-6.28, 3.65, 23.54], [-2.49, 1.44, 6.92], [-1.23, 0.72, 6.92], [-1.26, 0.71, 10.24], [-2.51, 1.44, 10.24], [-2.5, 1.44, 13.61], [-1.25, 0.72, 13.61], [-1.25, 0.72, 16.85], [-2.5, 1.44, 16.85], [-2.5, 1.46, 20.21], [-1.25, 0.74, 20.21], [-1.28, 0.76, 23.54], [-2.53, 1.48, 23.52], [-3.74, 3.61, 6.92], [-2.49, 2.89, 6.92], [-2.51, 2.88, 10.24], [-3.76, 3.6, 10.24], [-3.75, 3.61, 13.61], [-2.5, 2.89, 13.61], [-2.5, 2.89, 16.85], [-3.75, 3.61, 16.85], [-3.76, 3.63, 20.21], [-2.5, 2.9, 20.21], [-2.53, 2.92, 23.54], [-3.78, 3.65, 23.57], [-12.49, 1.44, 6.92], [-11.24, 0.72, 6.92], [-11.27, 0.71, 10.24], [-0.01, 1.44, 10.24], [0.0, 1.44, 13.61], [-11.26, 0.72, 13.61], [-11.26, 0.72, 16.85], [0.0, 1.44, 16.85], [-0.0, 1.46, 20.21], [-11.26, 0.74, 20.21], [-11.28, 0.76, 23.54], [-0.03, 1.48, 23.54], [-1.23, 3.61, 6.92], [-12.49, 2.89, 6.92], [-0.01, 2.88, 10.24], [-1.26, 3.6, 10.24], [-1.25, 3.61, 13.61], [0.0, 2.89, 13.61], [0.0, 2.89, 16.85], [-1.25, 3.61, 16.85], [-1.25, 3.63, 20.21], [-0.0, 2.9, 20.21], [-0.03, 2.92, 23.54], [-1.28, 3.65, 23.53], [-12.17, 0.02, 46.84], [-10.1, 2.15, 45.61], [-12.17, 2.17, 44.19], [-10.09, 0.01, 44.19], [-12.18, 0.0, 42.77], [-10.09, 2.17, 41.61], [-12.18, 0.0, 39.39], [-10.09, 2.17, 38.24], [-12.18, 2.17, 36.82], [-10.09, 4.33, 36.83], [-12.18, 0.0, 35.41], [-10.09, 2.17, 34.26], [-12.18, 0.0, 32.05], [-10.09, 2.15, 30.94], [-12.18, 2.18, 29.49], [-10.08, 4.32, 29.49], [-12.2, 4.25, 28.11], [-10.09, 2.21, 26.85], [-8.0, 0.02, 46.84], [-5.93, 2.15, 45.61], [-8.0, 2.17, 44.19], [-5.92, 0.01, 44.19], [-8.01, 0.0, 42.77], [-5.92, 2.17, 41.61], [-8.01, 0.0, 39.39], [-5.92, 2.17, 38.24], [-8.01, 2.17, 36.82], [-5.92, 4.33, 36.83], [-8.01, 0.0, 35.41], [-5.92, 2.17, 34.26], [-8.01, 0.0, 32.05], [-5.93, 2.15, 30.91], [-8.01, 2.19, 29.48], [-5.92, 4.33, 29.47], [-8.04, 4.23, 28.07], [-5.92, 2.22, 26.84], [-3.83, 0.02, 46.84], [-1.76, 2.15, 45.61], [-3.83, 2.17, 44.19], [-1.75, 0.01, 44.19], [-3.84, 0.0, 42.77], [-1.75, 2.17, 41.61], [-3.84, 0.0, 39.39], [-1.75, 2.17, 38.24], [-3.84, 2.17, 36.82], [-1.75, 4.33, 36.83], [-3.83, 0.0, 35.41], [-1.75, 2.17, 34.26], [-3.84, 0.0, 32.05], [-1.76, 2.15, 30.93], [-3.84, 2.2, 29.47], [-1.75, 4.33, 29.48], [-3.85, 4.22, 28.06], [-1.73, 2.21, 26.85]], "relaxed_positions_A": [[-9.99, 1.44, 6.92], [-8.74, 0.72, 6.92], [-8.77, 0.71, 10.24], [-10.02, 1.44, 10.24], [-10.01, 1.44, 13.61], [-8.76, 0.72, 13.61], [-8.76, 0.72, 16.85], [-10.01, 1.44, 16.85], [-10.02, 1.47, 20.17], [-8.77, 0.74, 20.17], [-8.78, 0.76, 23.49], [-10.03, 1.48, 23.46], [-11.24, 3.61, 6.92], [-9.99, 2.89, 6.92], [-10.02, 2.88, 10.24], [-11.27, 3.6, 10.24], [-11.26, 3.61, 13.61], [-10.01, 2.89, 13.61], [-10.01, 2.89, 16.85], [-11.26, 3.61, 16.85], [-11.27, 3.64, 20.17], [-10.02, 2.91, 20.17], [-10.03, 2.92, 23.49], [-11.28, 3.64, 23.49], [-7.49, 1.44, 6.92], [-6.24, 0.72, 6.92], [-6.27, 0.71, 10.24], [-7.52, 1.44, 10.24], [-7.51, 1.44, 13.61], [-6.26, 0.72, 13.61], [-6.26, 0.72, 16.85], [-7.51, 1.44, 16.85], [-7.52, 1.47, 20.17], [-6.27, 0.74, 20.17], [-6.28, 0.76, 23.49], [-7.53, 1.48, 23.5], [-8.74, 3.61, 6.92], [-7.49, 2.89, 6.92], [-7.52, 2.88, 10.24], [-8.77, 3.6, 10.24], [-8.76, 3.61, 13.61], [-7.51, 2.89, 13.61], [-7.51, 2.89, 16.85], [-8.76, 3.61, 16.85], [-8.77, 3.63, 20.17], [-7.52, 2.91, 20.17], [-7.52, 2.93, 23.51], [-8.78, 3.65, 23.52], [-4.99, 1.44, 6.92], [-3.74, 0.72, 6.92], [-3.76, 0.71, 10.24], [-5.01, 1.44, 10.24], [-5.0, 1.44, 13.61], [-3.75, 0.72, 13.61], [-3.75, 0.72, 16.85], [-5.0, 1.44, 16.85], [-5.02, 1.47, 20.17], [-3.76, 0.74, 20.17], [-3.77, 0.76, 23.48], [-5.02, 1.48, 23.47], [-6.24, 3.61, 6.92], [-4.99, 2.89, 6.92], [-5.01, 2.88, 10.24], [-6.27, 3.6, 10.24], [-6.26, 3.61, 13.61], [-5.0, 2.89, 13.61], [-5.0, 2.89, 16.85], [-6.26, 3.61, 16.85], [-6.27, 3.63, 20.17], [-5.02, 2.91, 20.17], [-5.03, 2.92, 23.49], [-6.27, 3.65, 23.5], [-2.49, 1.44, 6.92], [-1.23, 0.72, 6.92], [-1.26, 0.71, 10.24], [-2.51, 1.44, 10.24], [-2.5, 1.44, 13.61], [-1.25, 0.72, 13.61], [-1.25, 0.72, 16.85], [-2.5, 1.44, 16.85], [-2.51, 1.47, 20.17], [-1.26, 0.75, 20.17], [-1.27, 0.76, 23.48], [-2.52, 1.48, 23.46], [-3.74, 3.61, 6.92], [-2.49, 2.89, 6.92], [-2.51, 2.88, 10.24], [-3.76, 3.6, 10.24], [-3.75, 3.61, 13.61], [-2.5, 2.89, 13.61], [-2.5, 2.89, 16.85], [-3.75, 3.61, 16.85], [-3.77, 3.63, 20.17], [-2.51, 2.91, 20.17], [-2.52, 2.92, 23.48], [-3.78, 3.65, 23.5], [-12.49, 1.44, 6.92], [-11.24, 0.72, 6.92], [-11.27, 0.71, 10.24], [-0.01, 1.44, 10.24], [0.0, 1.44, 13.61], [-11.26, 0.72, 13.61], [-11.26, 0.72, 16.85], [0.0, 1.44, 16.85], [-0.01, 1.47, 20.17], [-11.27, 0.75, 20.17], [-11.28, 0.76, 23.48], [-0.02, 1.48, 23.49], [-1.23, 3.61, 6.92], [-12.49, 2.89, 6.92], [-0.01, 2.88, 10.24], [-1.26, 3.6, 10.24], [-1.25, 3.61, 13.61], [0.0, 2.89, 13.61], [0.0, 2.89, 16.85], [-1.25, 3.61, 16.85], [-1.26, 3.63, 20.17], [-0.01, 2.91, 20.17], [-0.02, 2.92, 23.49], [-1.27, 3.65, 23.48], [-12.17, 0.02, 46.8], [-10.1, 2.15, 45.58], [-12.17, 2.17, 44.15], [-10.09, 0.01, 44.15], [-12.18, 0.01, 42.73], [-10.09, 2.17, 41.57], [-12.18, 0.0, 39.35], [-10.09, 2.17, 38.2], [-12.18, 2.17, 36.79], [-10.09, 4.34, 36.79], [-12.18, 0.01, 35.38], [-10.09, 2.17, 34.23], [-12.18, 0.0, 32.01], [-10.09, 2.16, 30.86], [-12.18, 2.21, 29.45], [-10.08, 4.34, 29.46], [-12.18, 4.27, 28.05], [-10.09, 2.21, 26.87], [-8.0, 0.02, 46.8], [-5.93, 2.15, 45.58], [-8.0, 2.17, 44.15], [-5.92, 0.01, 44.15], [-8.01, 0.01, 42.73], [-5.92, 2.17, 41.57], [-8.01, 0.0, 39.35], [-5.92, 2.17, 38.2], [-8.01, 2.17, 36.79], [-5.92, 4.34, 36.79], [-8.01, 0.01, 35.38], [-5.92, 2.17, 34.23], [-8.01, 0.0, 32.01], [-5.93, 2.16, 30.84], [-8.01, 2.19, 29.44], [-5.92, 4.35, 29.43], [-8.01, 4.24, 28.02], [-5.93, 2.19, 26.86], [-3.83, 0.02, 46.8], [-1.76, 2.15, 45.58], [-3.83, 2.17, 44.15], [-1.75, 0.01, 44.15], [-3.84, 0.01, 42.73], [-1.75, 2.17, 41.57], [-3.84, 0.0, 39.35], [-1.75, 2.17, 38.2], [-3.84, 2.17, 36.79], [-1.75, 4.34, 36.79], [-3.84, 0.01, 35.38], [-1.75, 2.17, 34.23], [-3.84, 0.0, 32.01], [-1.76, 2.15, 30.87], [-3.84, 2.2, 29.45], [-1.75, 4.34, 29.46], [-3.84, 4.25, 28.04], [-1.74, 2.21, 26.86]], "largest_force_eV_per_A": 0.101}, "notes_on_the_results": {"warnings": ["The comparison with measurements had no search of the whole zone, and took every spin–orbit shift from r²SCAN, so it doesn't test how the edges of PbBrF are found here."]}, "run_times": ["structure search with the learned potential PET-MAD and D3 (174 atoms): 957 s on 16 vCPUs (AMD EPYC).", "r²SCAN+rVV10 potentials and edges of a bulk crystal in our DFT code, 2 runs (4 to 6 atoms): 3 to 6 s each on 16 vCPUs (AMD EPYC).", "HSE06 band edges of a bulk crystal in our DFT code, 2 runs (4 to 6 atoms): 4 to 7 s each on 16 vCPUs (AMD EPYC).", "r²SCAN+rVV10 relaxation of a slab in our DFT code, 3 runs (54 to 174 atoms): 50 to 432 s each on 16 vCPUs (AMD EPYC, Intel Xeon).", "r²SCAN+rVV10 single point of a slab in our DFT code, 3 runs (54 to 174 atoms): 29 to 203 s each on 16 vCPUs (AMD EPYC).", "HSE06 band edges of BN, at listed points and over the zone, in our DFT code (4 atoms): 6 s on 16 vCPUs (AMD EPYC).", "HSE06 band edges of PbBrF, at listed points and over the zone, in our DFT code (6 atoms): 11 s on 16 vCPUs (AMD EPYC).", "HSE06 band edges of PbBrF over the zone, without and with spin–orbit coupling, each started from r²SCAN, in our DFT code (6 atoms): 114 s on 16 vCPUs (Intel Xeon)."]}